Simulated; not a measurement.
{"formula": "Sr2NbN3", "space_group": "Cmc2_1", "property": "elastic stiffness", "method": {"name": "r²SCAN, from the stresses under strains of about 1% with the atoms relaxed, at 0 K", "program": "dft", "known_error": "In our tests of r²SCAN on semiconductors and insulators without moments, the bulk modulus was typically 6% from the measured one (167 crystals), and the shear modulus 4%, mostly too high (57)."}, "notes": ["The constants are the independent ones, in Voigt's notation, with x along a and y in the plane of a and b.", "The first three moduli are a polycrystal's, as Hill's means of Reuss's and Voigt's bounds, and they give the sound speeds and the Debye temperature. The hydrostatic bulk modulus is a single crystal's, in the limit of zero pressure. The minimum conductivity is Cahill's estimate of what vibrations alone would carry in the same solid fully disordered, at high temperature, and isn't the crystal's.", "An elastically stable crystal can still have unstable vibrations.", "The remaining notes are on the crystal's structure and ground state.", "The gap in r²SCAN is typically 20 to 30% too narrow, by our tests."], "caution": "The crystal's structure or ground state is in some doubt; see the notes after the results.", "structure": {"cell": {"a": 11.788, "b": 6.886, "c": 5.557}, "sites": [["Sr", "8b", 0.1611, 0.1704, 0], ["Nb", "4a", 0, 0.3446, 0.5278], ["N", "4a", 0, 0.3911, 0.8766], ["N", "8b", 0.1365, 0.1977, 0.4704]], "relaxed_in": "r²SCAN", "starting_structure": "a guess, made by putting other elements into a known structure and scaling its cell"}, "values": {"bulk_modulus_GPa": 88.6, "shear_modulus_GPa": 32.0, "young_modulus_GPa": 85.7, "poisson_ratio": 0.34, "elastically_stable": true, "elastic_constants_GPa": {"C11": 138, "C12": 83.2, "C13": 62.1, "C22": 145, "C23": 73.0, "C33": 101, "C44": 53.7, "C55": 46.7, "C66": 18.2}, "density_g_per_cm3": 4.57, "hydrostatic_bulk_modulus_GPa": 86.1, "bulk_modulus_bounds_GPa": [86.1, 91.1], "shear_modulus_bounds_GPa": [29.3, 34.7], "universal_anisotropy_index": 0.98, "bulk_over_shear_modulus": 2.77, "young_moduli_along_x_y_z_GPa": [83.5, 77.4, 59.5], "linear_compressibilities_along_x_y_z_per_TPa": [3.23, 1.65, 6.73], "longitudinal_sound_speed_km_per_s": 5.36, "transverse_sound_speed_km_per_s": 2.65, "mean_sound_speed_km_per_s": 2.97, "debye_temperature_K": 333, "minimum_lattice_thermal_conductivity_W_per_m_K": 0.84}, "ground_state": {"method": "r²SCAN", "program": "dft", "energy_above_hull_meV_per_atom": 0, "magnetic_order": "none"}, "notes_on_the_results": {"notes": ["The remaining notes are on the crystal's structure and ground state.", "The crystal's relaxation moved far from the starting structure."]}, "run_times": {"this_property": ["r²SCAN relaxation in a fixed cell for the elastic constants, 7 runs (12 atoms, 96 k-points): from 6 s (1 step) to 16 s (5 steps) on 16 vCPUs (AMD EPYC), summing to 85 s."]}}